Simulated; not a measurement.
{"material": "Imma BaAg₂(112) on Fm-3m HfO₂(111)", "family": "metals on semiconductors and insulators", "design": {"substrate": "HfO2 Fm-3m", "film": "BaAg2", "fit": 1}, "method": "One abrupt interface between two stoichiometric slabs in vacuum, at 0 K, with the film strained to the substrate. Indices are on the axes of each space group's standard setting. Each crystal was relaxed beforehand in r²SCAN+rVV10 in VASP. The learned potential PET-MAD ranked its faces and endings, and with D3 chose the arrangement, and but for magnetic metals and some other magnets set the film's thinning and inner displacements and each slab's far face, which DFT holds as they are. r²SCAN+rVV10 in our DFT code (PAW, 480 eV, dipole correction) relaxed up to 6 Å on each side of the interface, and the same atoms of each slab alone, for up to three pairs of endings. The values are those of the pair with the highest work of separation less the cost of its two cuts, which is the potential's less what the bare slabs gain in DFT. Band edges are those of the unstrained bulk crystals in HSE06, plus any spin–orbit shift from r²SCAN in VASP, lined up by the atoms' potentials in each slab's middle, and followed to the interface along any field there.", "check_against_measurements": {"summary": "The barriers were compared with published measurements on 249 pairs, whatever face was measured and with a pair's two barriers related by its measured gap, and were 0.45 eV off for electrons and 0.53 for holes (root mean square), with the largest misses on wide gaps. Their differences between two substrates under one metal beat predicting none, though for electrons only narrowly without the gaps of over 5 eV, but those between two metals on one substrate didn't: they were 0.44 eV off against 0.38, though 70% of those measured at 0.2 eV or more had the right sign. The works were compared with those of 62 pairs, mostly from liquid drops on ceramics or glass and then raised by 28% (the median by which the solid metals' calculated surface energies exceed their liquids' measured surface tensions), and were 0.76 J/m² too high on average, most of all on nitrides, SiC and diamond, and their differences were worse than predicting none (1.04 against 0.54 J/m²). The dipole is unchecked. Where two metals' barriers were calculated to differ by 0.65 eV or more, the measured difference was typically a third of that, so a ranking of metals is the calculation's, and may not hold in real contacts. The 25 electron barriers that were calculated at 0.6 eV or less, with 1.5 eV or more for holes, were 0.5 eV too low on average. About a fifth of the library was added after this comparison: most of its magnets, ordered alloys and semimetals, every crystal of over 24 atoms, and those with Pr, Nd or a noble gas. Eleven electron barriers with those metals, seven of them Cr's, were then 0.77 eV off, or 0.43 without Cr on BN, which was 2.2 eV too low. Three more were stopped unfinished.", "properties": {"electron barrier": {"bar": "missed, with an error in a change of substrate of 0.63 eV, against a bar of 0.40 and 1.31 for predicting no change", "least_change_taken_as_resolved": "0.65 eV"}, "hole barrier": {"bar": "missed, with an error in a change of substrate of 0.80 eV, against a bar of 0.40 and 1.71 for predicting no change", "least_change_taken_as_resolved": "0.8 eV"}}, "failed": {"a barrier's change between two metals on one substrate": "an error of 0.44 eV, against a bar of 0.40 and 0.38 for predicting no change", "work of separation": "an error in a change of 1.04 J/m², against a bar of 0.45 and 0.54 for predicting no change"}}, "known_limit": "Against measurements of liquid metals on crystals with a gap, this method's works of separation did worse than predicting no change. They are those of ideal, clean faces, and can be many times the measured ones, above all on diamond, SiC and nitrides. Our DFT code often warns that a k-mesh, which is shifted off Γ, lacks the crystal's symmetry. For 107 bulk crystals with that warning, the HSE06 gaps were within 0.1 eV of VASP's. Its effect on the slabs is untested.", "warnings": ["Nothing tests how far the two crystals would react in time, or whether this interface could be grown. Other faces, endings or oxygen contents can give very different values."], "substrate": {"formula": "HfO2", "space_group": "Fm-3m", "lattice_lengths_A": [5.038, 5.038, 5.038], "face": "(111)", "cells_in_the_ending": 1, "outer_planes_before_relaxing": "O, Hf at 0.7 Å, O at 1.5 Å, O at 2.9 Å", "on_the_relaxed_bare_face": "each element's outermost atom lies at a depth of 0.0 Å for O and 0.8 Å for Hf", "hse06_gap_eV": 5.43, "r2scan_rvv10_gap_without_spin_orbit_coupling_eV": 4.29, "spin_orbit_coupling_included": true, "bare_ionisation_energy_eV": 7.87, "bare_electron_affinity_eV": 2.44}, "film": {"formula": "BaAg2", "space_group": "Imma", "lattice_lengths_A": [4.95, 7.989, 8.359], "face": "(112)", "cells_in_the_ending": 1, "outer_planes_before_relaxing": "Ag, BaAg at 0.4 Å, BaAg at 1.2 Å, Ag at 1.6 Å", "on_the_relaxed_bare_face": "each element's outermost atom lies at a depth of 0.0 Å for Ag and 0.1 Å for Ba", "note": "The lattice lengths are the unstrained crystal's, and the bare levels the strained film's.", "bare_work_function_eV": 2.82}, "fit": "1 cell of BaAg₂(112) on 5 of HfO₂(111), with [11-1] along [1-21], in 55.0 Å² and 129 atoms; the film is strained by +0.5% and −1.9% in the plane and +0.7% along its normal", "values": {"electron_barrier_eV": 0.84, "hole_barrier_eV": 4.59, "work_of_separation_J_per_m2": 0.74, "shortest_distance_across_A": 2.48, "interface_dipole_eV": -0.45}, "standard_errors": {}, "definitions": {"electron_barrier_eV": "The substrate's conduction edge less the Fermi level.", "hole_barrier_eV": "The Fermi level less the substrate's valence edge.", "work_of_separation_J_per_m2": "The energy to part the interface into two relaxed slabs, with the film still strained.", "shortest_distance_across_A": "The shortest distance between an atom of the substrate and one of the film.", "interface_dipole_eV": "How far joining raises the film's levels against the substrate's, from where a common vacuum level puts them."}, "search": ["the learned potential PET-MAD, with D3's dispersion, relaxed 48 placings of 3 pairs of endings, and has a work of separation of 1.12 J/m² for this one", "HfO₂ ends, before relaxing and in one cell of its face, in O, Hf at 0.7 Å, O at 1.5 Å, O at 2.9 Å", "BaAg₂ ends, before relaxing and in one cell of its face, in Ag, BaAg at 0.4 Å, BaAg at 1.2 Å, Ag at 1.6 Å"], "other_endings": ["in the same DFT with BaAg₂ ending in BaAg, BaAg at 0.9 Å, Ag at 1.3 Å, Ag at 2.6 Å, which ranks 0.15 J/m² behind: electron barrier 0.92 eV, hole barrier 4.51 eV, dipole −0.76 eV and work of separation 0.67 J/m², with a bare work function of 2.59 eV for BaAg₂ and Ba–O nearest across (its joined cell's furthest atom, of O, moved 0.48 Å)", "in the same DFT with BaAg₂ ending in BaAg, Ag at 0.5 Å, Ag at 1.8 Å, BaAg at 2.2 Å, which ranks 0.27 J/m² behind: electron barrier 0.39 eV, hole barrier 5.04 eV, dipole −0.21 eV and work of separation 0.54 J/m², with a bare work function of 2.62 eV for BaAg₂ and Ba–O nearest across (its joined cell's furthest atom, of O, moved 0.61 Å; less sure, for charge in r²SCAN's own bands)"], "bonding": "shortest distance across 2.48 Å (Ag–O, the film's atom first); contacts within 1.17 times their covalent radii and 0.7 Å of both atoms' shortest: Ba–O 7.3 per nm² at 2.74–3.24 Å, Ag–Hf 3.6 per nm² at 2.90–3.22 Å", "structure": {"cell_A": [[0.0, 6.17, 0.0], [-8.906, -3.085, 0.0], [0.0, 0.0, 44.8]], "symbols": "O Hf O O Hf O O Hf O O Hf O O Hf O O Hf O O Hf O O Hf O O Hf O O Hf O O Hf O O Hf O O Hf O O Hf O O Hf O O Hf O O Hf O O Hf O O Hf O O Hf O O Hf O O Hf O O Hf O O Hf O O Hf O O Hf O O Hf O O Hf O O Hf O O Hf O O Hf O O Hf O O Hf O O Hf O O Hf O Ag Ba Ag Ag Ba Ag Ag Ba Ag Ag Ba Ag Ag Ba Ag Ag Ba Ag Ag Ba Ag Ag Ba Ag", "substrate_atoms": 105, "positions_from_the_learned_potential_A": [[-7.12, 2.06, 6.78], [-7.13, -0.01, 7.57], [-5.34, 1.03, 8.31], [-7.12, -0.0, 9.71], [-5.35, 1.03, 10.45], [-7.12, 2.06, 11.18], [-5.34, 1.03, 12.65], [-7.12, 2.06, 13.37], [-7.12, 0.0, 14.1], [-7.12, 2.06, 15.55], [-7.12, 0.0, 16.28], [-5.34, 1.03, 17.01], [-7.12, 0.0, 18.46], [-5.34, 1.03, 19.19], [-7.12, 2.06, 19.92], [-5.35, 1.01, 21.45], [-7.12, 2.05, 22.07], [-7.21, -0.06, 22.87], [-6.98, 2.02, 24.19], [-7.11, 0.08, 25.0], [-5.34, 0.82, 26.06], [-3.56, 2.06, 6.78], [-3.57, -0.01, 7.57], [-1.78, 1.03, 8.31], [-3.56, -0.0, 9.71], [-1.79, 1.03, 10.45], [-3.56, 2.06, 11.18], [-1.78, 1.03, 12.65], [-3.56, 2.06, 13.37], [-3.56, 0.0, 14.1], [-3.56, 2.06, 15.55], [-3.56, 0.0, 16.28], [-1.78, 1.03, 17.01], [-3.56, 0.0, 18.46], [-1.78, 1.03, 19.19], [-3.56, 2.06, 19.92], [-1.78, 0.99, 21.38], [-3.54, 2.06, 22.05], [-3.48, 0.03, 22.94], [-3.68, 2.08, 24.39], [-3.58, -0.02, 25.01], [-1.87, 0.91, 25.78], [-5.34, -1.03, 6.78], [-5.35, 3.08, 7.57], [-3.56, 4.11, 8.31], [-5.34, 3.08, 9.71], [-3.57, 4.11, 10.45], [-5.34, -1.03, 11.18], [-3.56, 4.11, 12.65], [-5.34, -1.03, 13.37], [-5.34, 3.09, 14.1], [-5.34, -1.03, 15.55], [-5.34, 3.09, 16.28], [-3.56, 4.11, 17.01], [-5.34, 3.09, 18.46], [-3.56, 4.11, 19.19], [-5.34, -1.03, 19.92], [-3.52, 4.15, 21.43], [-5.38, -1.03, 22.04], [-5.3, 3.13, 22.78], [-5.38, -0.99, 24.22], [-5.38, 3.24, 24.85], [-3.72, 4.21, 25.91], [-8.9, -1.03, 6.78], [-0.0, 6.16, 7.57], [-7.12, -2.06, 8.31], [-8.91, 3.08, 9.71], [-7.13, -2.06, 10.45], [-0.0, 2.06, 11.18], [-7.12, -2.06, 12.65], [0.0, 2.06, 13.37], [-0.0, 0.0, 14.1], [0.0, 2.06, 15.55], [-0.0, 0.0, 16.28], [-7.12, -2.06, 17.01], [-0.0, 0.0, 18.46], [-7.12, -2.06, 19.19], [0.0, 2.06, 19.92], [-7.14, -2.08, 21.4], [-0.01, 2.07, 22.04], [-0.01, 0.14, 23.01], [-0.03, 2.24, 24.68], [-0.01, 0.06, 25.09], [-7.02, -2.15, 25.9], [-1.78, 5.14, 6.78], [-1.78, 3.08, 7.57], [-8.9, 1.03, 8.31], [-1.78, 3.08, 9.71], [-0.01, 4.11, 10.45], [-1.78, 5.14, 11.18], [-0.0, 4.11, 12.65], [-1.78, 5.14, 13.37], [-1.78, 3.09, 14.1], [-1.78, 5.14, 15.55], [-1.78, 3.09, 16.28], [-0.0, 4.11, 17.01], [-1.78, 3.09, 18.46], [0.0, 4.11, 19.19], [-1.78, 5.14, 19.92], [-0.02, 4.17, 21.46], [-1.79, 5.16, 22.1], [-1.8, 2.95, 22.91], [-1.68, 4.97, 24.41], [-1.95, 2.99, 25.04], [-8.35, 1.42, 26.13], [-2.5, 3.76, 38.02], [-5.59, 2.45, 37.87], [-0.47, 5.59, 37.63], [-4.55, -0.63, 37.02], [-8.24, -0.64, 36.93], [-2.51, 1.27, 36.69], [-7.87, 2.45, 35.26], [-2.19, 4.4, 34.89], [-5.84, -1.83, 34.8], [-1.09, 1.28, 34.14], [-4.73, 1.21, 33.95], [-7.91, 0.07, 33.64], [-4.48, 4.35, 32.21], [-7.62, 3.19, 32.01], [-2.41, 0.08, 31.81], [-6.44, 0.07, 31.14], [-1.31, 3.13, 31.13], [-4.44, 1.97, 30.59], [-0.94, 0.01, 29.39], [-4.13, -1.12, 28.67], [-7.9, -1.08, 29.04], [-2.75, 1.94, 28.37], [-6.74, 2.04, 28.07], [-0.91, 3.85, 27.89]], "relaxed_positions_A": [[-7.12, 2.06, 6.78], [-7.13, -0.01, 7.57], [-5.34, 1.03, 8.31], [-7.12, -0.0, 9.71], [-5.35, 1.03, 10.45], [-7.12, 2.06, 11.18], [-5.34, 1.03, 12.65], [-7.12, 2.06, 13.37], [-7.12, 0.0, 14.1], [-7.12, 2.06, 15.55], [-7.12, 0.0, 16.28], [-5.34, 1.03, 17.01], [-7.12, 0.0, 18.46], [-5.34, 1.03, 19.19], [-7.12, 2.06, 19.92], [-5.36, 1.0, 21.41], [-7.11, 2.05, 22.08], [-7.2, -0.06, 22.84], [-7.05, 2.05, 24.14], [-7.16, 0.05, 24.95], [-5.38, 1.02, 25.83], [-3.56, 2.06, 6.78], [-3.57, -0.01, 7.57], [-1.78, 1.03, 8.31], [-3.56, -0.0, 9.71], [-1.79, 1.03, 10.45], [-3.56, 2.06, 11.18], [-1.78, 1.03, 12.65], [-3.56, 2.06, 13.37], [-3.56, 0.0, 14.1], [-3.56, 2.06, 15.55], [-3.56, 0.0, 16.28], [-1.78, 1.03, 17.01], [-3.56, 0.0, 18.46], [-1.78, 1.03, 19.19], [-3.56, 2.06, 19.92], [-1.78, 0.94, 21.33], [-3.5, 2.06, 22.1], [-3.47, 0.1, 22.99], [-3.53, 2.22, 24.4], [-3.6, 0.02, 25.06], [-1.8, 0.85, 25.72], [-5.34, -1.03, 6.78], [-5.35, 3.08, 7.57], [-3.56, 4.11, 8.31], [-5.34, 3.08, 9.71], [-3.57, 4.11, 10.45], [-5.34, -1.03, 11.18], [-3.56, 4.11, 12.65], [-5.34, -1.03, 13.37], [-5.34, 3.09, 14.1], [-5.34, -1.03, 15.55], [-5.34, 3.09, 16.28], [-3.56, 4.11, 17.01], [-5.34, 3.09, 18.46], [-3.56, 4.11, 19.19], [-5.34, -1.03, 19.92], [-3.58, 4.22, 21.39], [-5.37, -1.04, 22.08], [-5.27, 3.09, 22.8], [-5.37, -0.99, 24.19], [-5.36, 3.18, 24.89], [-3.81, 4.33, 25.99], [-8.9, -1.03, 6.78], [-0.0, 6.16, 7.57], [-7.12, -2.06, 8.31], [-8.91, 3.08, 9.71], [-7.13, -2.06, 10.45], [-0.0, 2.06, 11.18], [-7.12, -2.06, 12.65], [0.0, 2.06, 13.37], [0.0, 0.0, 14.1], [0.0, 2.06, 15.55], [0.0, 0.0, 16.28], [-7.12, -2.06, 17.01], [0.0, 0.0, 18.46], [-7.12, -2.06, 19.19], [0.0, 2.06, 19.92], [-7.12, -2.09, 21.38], [-0.06, 2.08, 22.13], [-0.06, 0.14, 22.99], [-0.13, 2.3, 24.48], [0.01, 0.02, 25.07], [-7.1, -2.09, 25.75], [-1.78, 5.14, 6.78], [-1.78, 3.08, 7.57], [-8.9, 1.03, 8.31], [-1.78, 3.08, 9.71], [-0.01, 4.11, 10.45], [-1.78, 5.14, 11.18], [0.0, 4.11, 12.65], [-1.78, 5.14, 13.37], [-1.78, 3.09, 14.1], [-1.78, 5.14, 15.55], [-1.78, 3.09, 16.28], [0.0, 4.11, 17.01], [-1.78, 3.09, 18.46], [0.0, 4.11, 19.19], [-1.78, 5.14, 19.92], [0.03, 4.22, 21.41], [-1.78, 5.12, 22.17], [-1.79, 3.03, 22.6], [-1.72, 4.85, 24.37], [-1.91, 3.02, 25.38], [-8.4, 1.36, 26.05], [-2.45, 3.67, 38.02], [-5.53, 2.35, 37.87], [-0.42, 5.49, 37.63], [-4.5, -0.73, 37.01], [-8.18, -0.74, 36.93], [-2.46, 1.17, 36.68], [-7.82, 2.36, 35.26], [-2.14, 4.31, 34.88], [-5.78, -1.93, 34.8], [-1.03, 1.18, 34.13], [-4.67, 1.12, 33.94], [-7.86, -0.02, 33.64], [-4.43, 4.24, 32.2], [-7.59, 3.09, 31.97], [-2.35, -0.05, 31.78], [-6.41, -0.03, 31.13], [-1.24, 3.0, 31.09], [-4.35, 1.81, 30.61], [-0.9, -0.01, 29.31], [-4.05, -1.28, 28.76], [-7.78, -1.18, 28.98], [-2.81, 1.84, 28.24], [-6.68, 1.9, 28.12], [-0.86, 3.72, 28.0]], "largest_force_eV_per_A": 0.041}, "run_times": ["structure search with the learned potential PET-MAD and D3 (129 atoms): 536 s on 16 vCPUs (AMD EPYC).", "r²SCAN+rVV10 potentials and edges of a bulk crystal in our DFT code (3 atoms): 7 s on 16 vCPUs (Intel Xeon).", "HSE06 band edges of a bulk crystal in our DFT code (3 atoms): 8 s on 16 vCPUs (Intel Xeon).", "r²SCAN+rVV10 relaxation of a slab in our DFT code, 7 runs (24 to 129 atoms): 26 to 1,062 s each on 16 vCPUs (AMD EPYC, Intel Xeon).", "r²SCAN+rVV10 single point of a slab in our DFT code, 7 runs (24 to 129 atoms): 26 to 597 s each on 16 vCPUs (AMD EPYC, Intel Xeon)."]}